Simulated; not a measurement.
{"formula": "Mo2Mn6P3", "space_group": "Pmmn", "property": "plasma frequency and Fermi velocity", "method": {"name": "r²SCAN", "program": "The DFT code and BoltzTraP2 26.3.1", "known_error": "In our tests on 28 metals, its plasma frequencies missed the measured ones by 13% in the median and were mostly too high, most of all in the magnets Fe and FeSn, at 1.7 and 2.6 times the measured."}, "notes": ["BoltzTraP2 interpolated the bands from 864 irreducible k-points. The sums over the Fermi surface are at 300 K, without spin–orbit coupling. The plasma frequency is Drude's, unscreened. All electrons are taken to have one mean free path λ, which isn't calculated. Correlations that make electrons heavier are left out.", "These are the figures of the magnetic order that is given, and can change much with that order.", "The remaining notes are on the crystal's structure and ground state.", "r²SCAN can give a metal moments that are too large, or that the real one lacks, and can choose the wrong order.", "r²SCAN's large moments on Mn made several metals' volumes over 5% too large in our tests."], "structure": {"origin_choice": 2, "cell": {"a": 3.437, "b": 13.306, "c": 6.135}, "sites": [["Mo", "4e", 0.25, 0.0782, 0.1116], ["Mn", "2a", 0.25, 0.25, 0.7324], ["Mn", "2b", 0.25, 0.75, 0.9357], ["Mn", "4e", 0.25, 0.0327, 0.6401], ["Mn", "4e", 0.25, 0.6503, 0.5499], ["P", "2a", 0.25, 0.25, 0.3104], ["P", "4e", 0.25, 0.6149, 0.1705]], "relaxed_in": "r²SCAN", "starting_structure": "a guess, made by putting other elements into another crystal's structure, and relaxing or resizing it with learned potentials"}, "values": {"plasma_frequency_eV": 1.43, "rms_fermi_velocity_1e5_m_per_s": 1.29, "resistivity_times_mean_free_path_1e-16_ohm_m2": 34.3, "lowest_plasma_frequency_eV": 1.16, "highest_plasma_frequency_eV": 1.7, "resistivity_times_mean_free_path_along_best_axis_1e-16_ohm_m2": 26.7, "resistivity_times_mean_free_path_along_worst_axis_1e-16_ohm_m2": 46.6}, "ground_state": {"method": "r²SCAN", "program": "dft", "energy_above_hull_meV_per_atom": 33, "magnetic_order": "antiferromagnetic"}, "notes_on_the_results": {"notes": ["The plasma frequency is 1.70 eV along a, 1.40 along b and 1.16 along c, with a root mean square of 1.43. On their own k-mesh, these sums have 0.60 states per eV and atom at the Fermi level.", "The resistivity times λ is 26.7 × 10⁻¹⁶ Ω m² along a, 35.1 along b and 46.6 along c, with a harmonic mean of 34.3."]}, "run_times": {"this_property": ["r²SCAN single point with band energies, 9 runs (22 atoms, 360 k-points, spin-polarised): from 77 s (bands at 60 k-points) to 4.8 min (bands at 288 k-points) on 16 vCPUs, summing to 31 min.", "BoltzTraP2, band interpolation and Boltzmann transport, 4 runs (22 atoms): from 4 s (20 bands, 342 irreducible k-points) to 6 s (20 bands, 864 irreducible k-points) on 4 vCPUs, summing to 22 s.", "Together these used 8.2 vCPU-hours."]}}